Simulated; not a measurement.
{"formula": "SrRh2(P2O7)2", "space_group": "P-1", "property": "infrared spectrum", "method": {"name": "r²SCAN, from the harmonic vibrations at Γ and the Born charges", "program": "dft", "known_error": "In our tests of r²SCAN on 200 measured infrared and Raman lines of 41 crystals, half of the frequencies were within 1.6% and nine in ten within 7%, soft ones worst, but no intensity was compared with a measurement."}, "notes": ["By symmetry, the optical modes are 27Ag, seen in Raman spectra alone; and 33Au, seen in infrared spectra alone.", "Only a few kinds of bond are examined in naming a mode's motion, so it may also stretch others.", "The lines are at their harmonic, transverse frequencies. Stability away from Γ wasn't calculated. Intensities are areas, averaged over directions and for a mole of the formula as it's written. A relative one has the largest as 100, and is null where symmetry forbids the line. Only the main shares of the kinetic energy are given.", "The remaining notes are on the crystal's structure and ground state.", "In our tests on compounds of Rh, Ir, Pd, Pt or Au with oxygen or a halogen, the gap in r²SCAN was typically 30 to 50% narrower than HSE06's, which may itself be too wide."], "values": {"infrared_active_lines": 33, "strongest_line_cm-1": 962, "its_intensity_km_per_mol": 4404, "total_intensity_km_per_mol": 18856, "highest_polar_longitudinal_frequency_cm-1": 1232, "lines": [{"frequency_cm-1": 59, "symmetry": "Au", "relative_intensity": 1, "raman_active": false, "kinetic_energy": "Sr 84%"}, {"frequency_cm-1": 93, "symmetry": "Au", "relative_intensity": 2, "raman_active": false, "kinetic_energy": "Sr 75%"}, {"frequency_cm-1": 106, "symmetry": "Ag", "relative_intensity": null, "raman_active": true, "kinetic_energy": "O 77%, P 23%"}, {"frequency_cm-1": 124, "symmetry": "Au", "relative_intensity": 1, "raman_active": false, "kinetic_energy": "Sr 43%, O 38%"}, {"frequency_cm-1": 128, "symmetry": "Ag", "relative_intensity": null, "raman_active": true, "kinetic_energy": "O 93%", "motion": "bends P₂O₇ groups"}, {"frequency_cm-1": 137, "symmetry": "Au", "relative_intensity": 0, "raman_active": false, "kinetic_energy": "O 47%, Rh 40%"}, {"frequency_cm-1": 143, "symmetry": "Ag", "relative_intensity": null, "raman_active": true, "kinetic_energy": "O 81%, P 19%"}, {"frequency_cm-1": 179, "symmetry": "Ag", "relative_intensity": null, "raman_active": true, "kinetic_energy": "O 81%, P 19%"}, {"frequency_cm-1": 185, "symmetry": "Au", "relative_intensity": 0, "raman_active": false, "kinetic_energy": "O 47%, Rh 30%, Sr 17%"}, {"frequency_cm-1": 196, "symmetry": "Ag", "relative_intensity": null, "raman_active": true, "kinetic_energy": "O 77%, P 23%", "motion": "shifts P₂O₇ groups"}, {"frequency_cm-1": 196, "symmetry": "Au", "relative_intensity": 0, "raman_active": false, "kinetic_energy": "O 59%, Rh 29%"}, {"frequency_cm-1": 208, "symmetry": "Au", "relative_intensity": 0, "raman_active": false, "kinetic_energy": "O 58%, Rh 33%"}, {"frequency_cm-1": 225, "symmetry": "Au", "relative_intensity": 1, "raman_active": false, "kinetic_energy": "O 52%, Rh 34%"}, {"frequency_cm-1": 232, "symmetry": "Au", "relative_intensity": 0, "raman_active": false, "kinetic_energy": "O 48%, Rh 33%, P 17%"}, {"frequency_cm-1": 247, "symmetry": "Au", "relative_intensity": 0, "raman_active": false, "kinetic_energy": "O 79%", "motion": "bends P₂O₇ groups"}, {"frequency_cm-1": 258, "symmetry": "Ag", "relative_intensity": null, "raman_active": true, "kinetic_energy": "O 87%", "motion": "bends P₂O₇ groups"}, {"frequency_cm-1": 263, "symmetry": "Ag", "relative_intensity": null, "raman_active": true, "kinetic_energy": "O 77%, P 23%"}, {"frequency_cm-1": 270, "symmetry": "Au", "relative_intensity": 1, "raman_active": false, "kinetic_energy": "O 49%, Rh 47%"}, {"frequency_cm-1": 288, "symmetry": "Au", "relative_intensity": 4, "raman_active": false, "kinetic_energy": "O 53%, Rh 34%"}, {"frequency_cm-1": 311, "symmetry": "Ag", "relative_intensity": null, "raman_active": true, "kinetic_energy": "O 81%, P 19%", "motion": "bends P₂O₇ groups"}, {"frequency_cm-1": 335, "symmetry": "Au", "relative_intensity": 2, "raman_active": false, "kinetic_energy": "O 63%, Rh 24%"}, {"frequency_cm-1": 337, "symmetry": "Ag", "relative_intensity": null, "raman_active": true, "kinetic_energy": "O 81%, P 19%", "motion": "bends P₂O₇ groups"}, {"frequency_cm-1": 352, "symmetry": "Au", "relative_intensity": 4, "raman_active": false, "kinetic_energy": "O 58%, Rh 30%"}, {"frequency_cm-1": 374, "symmetry": "Au", "relative_intensity": 9, "raman_active": false, "kinetic_energy": "O 56%, Rh 29%"}, {"frequency_cm-1": 384, "symmetry": "Ag", "relative_intensity": null, "raman_active": true, "kinetic_energy": "O 78%, P 22%", "motion": "bends P₂O₇ groups"}, {"frequency_cm-1": 395, "symmetry": "Ag", "relative_intensity": null, "raman_active": true, "kinetic_energy": "O 92%", "motion": "bends P₂O₇ groups"}, {"frequency_cm-1": 398, "symmetry": "Au", "relative_intensity": 2, "raman_active": false, "kinetic_energy": "O 70%, P 16%", "motion": "bends P₂O₇ groups"}, {"frequency_cm-1": 408, "symmetry": "Au", "relative_intensity": 0, "raman_active": false, "kinetic_energy": "O 84%", "motion": "bends P₂O₇ groups"}, {"frequency_cm-1": 421, "symmetry": "Ag", "relative_intensity": null, "raman_active": true, "kinetic_energy": "O 85%", "motion": "bends P₂O₇ groups"}, {"frequency_cm-1": 442, "symmetry": "Au", "relative_intensity": 4, "raman_active": false, "kinetic_energy": "O 60%, Rh 26%"}, {"frequency_cm-1": 474, "symmetry": "Ag", "relative_intensity": null, "raman_active": true, "kinetic_energy": "O 95%", "motion": "bends P₂O₇ groups"}, {"frequency_cm-1": 480, "symmetry": "Ag", "relative_intensity": null, "raman_active": true, "kinetic_energy": "O 66%, P 34%", "motion": "bends P₂O₇ groups"}, {"frequency_cm-1": 485, "symmetry": "Au", "relative_intensity": 0, "raman_active": false, "kinetic_energy": "O 66%, P 30%", "motion": "bends P₂O₇ groups"}, {"frequency_cm-1": 501, "symmetry": "Au", "relative_intensity": 8, "raman_active": false, "kinetic_energy": "O 85%", "motion": "bends P₂O₇ groups"}, {"frequency_cm-1": 519, "symmetry": "Ag", "relative_intensity": null, "raman_active": true, "kinetic_energy": "O 81%, P 19%", "motion": "bends P₂O₇ groups"}, {"frequency_cm-1": 527, "symmetry": "Au", "relative_intensity": 8, "raman_active": false, "kinetic_energy": "O 69%, P 27%", "motion": "bends P₂O₇ groups"}, {"frequency_cm-1": 529, "symmetry": "Ag", "relative_intensity": null, "raman_active": true, "kinetic_energy": "O 73%, P 27%", "motion": "bends P₂O₇ groups"}, {"frequency_cm-1": 549, "symmetry": "Au", "relative_intensity": 12, "raman_active": false, "kinetic_energy": "O 67%, P 22%", "motion": "bends P₂O₇ groups"}, {"frequency_cm-1": 574, "symmetry": "Au", "relative_intensity": 2, "raman_active": false, "kinetic_energy": "O 83%", "motion": "bends P₂O₇ groups"}, {"frequency_cm-1": 580, "symmetry": "Ag", "relative_intensity": null, "raman_active": true, "kinetic_energy": "O 91%", "motion": "bends P₂O₇ groups"}, {"frequency_cm-1": 591, "symmetry": "Ag", "relative_intensity": null, "raman_active": true, "kinetic_energy": "O 74%, P 26%", "motion": "bends P₂O₇ groups"}, {"frequency_cm-1": 604, "symmetry": "Au", "relative_intensity": 8, "raman_active": false, "kinetic_energy": "O 72%, P 22%", "motion": "bends P₂O₇ groups"}, {"frequency_cm-1": 621, "symmetry": "Ag", "relative_intensity": null, "raman_active": true, "kinetic_energy": "O 73%, P 27%", "motion": "bends P₂O₇ groups"}, {"frequency_cm-1": 639, "symmetry": "Au", "relative_intensity": 15, "raman_active": false, "kinetic_energy": "O 68%, P 24%", "motion": "bends P₂O₇ groups"}, {"frequency_cm-1": 739, "symmetry": "Au", "relative_intensity": 5, "raman_active": false, "kinetic_energy": "P 54%, O 45%", "motion": "stretches P–O symmetrically"}, {"frequency_cm-1": 761, "symmetry": "Ag", "relative_intensity": null, "raman_active": true, "kinetic_energy": "O 52%, P 48%", "motion": "stretches P–O symmetrically"}, {"frequency_cm-1": 921, "symmetry": "Au", "relative_intensity": 24, "raman_active": false, "kinetic_energy": "O 81%, P 19%", "motion": "stretches P–O"}, {"frequency_cm-1": 950, "symmetry": "Ag", "relative_intensity": null, "raman_active": true, "kinetic_energy": "O 79%, P 21%", "motion": "stretches P–O"}, {"frequency_cm-1": 962, "symmetry": "Au", "relative_intensity": 100, "raman_active": false, "kinetic_energy": "O 61%, P 39%", "motion": "stretches P–O antisymmetrically"}, {"frequency_cm-1": 994, "symmetry": "Au", "relative_intensity": 30, "raman_active": false, "kinetic_energy": "O 69%, P 30%", "motion": "stretches P–O"}, {"frequency_cm-1": 1004, "symmetry": "Ag", "relative_intensity": null, "raman_active": true, "kinetic_energy": "O 88%", "motion": "stretches P–O antisymmetrically"}, {"frequency_cm-1": 1014, "symmetry": "Au", "relative_intensity": 39, "raman_active": false, "kinetic_energy": "O 85%", "motion": "stretches P–O antisymmetrically"}, {"frequency_cm-1": 1028, "symmetry": "Ag", "relative_intensity": null, "raman_active": true, "kinetic_energy": "O 67%, P 33%", "motion": "stretches P–O antisymmetrically"}, {"frequency_cm-1": 1058, "symmetry": "Ag", "relative_intensity": null, "raman_active": true, "kinetic_energy": "O 70%, P 30%", "motion": "stretches P–O"}, {"frequency_cm-1": 1067, "symmetry": "Au", "relative_intensity": 44, "raman_active": false, "kinetic_energy": "O 71%, P 29%", "motion": "stretches P–O"}, {"frequency_cm-1": 1109, "symmetry": "Au", "relative_intensity": 60, "raman_active": false, "kinetic_energy": "O 65%, P 34%", "motion": "stretches P–O antisymmetrically"}, {"frequency_cm-1": 1112, "symmetry": "Ag", "relative_intensity": null, "raman_active": true, "kinetic_energy": "O 71%, P 29%", "motion": "stretches P–O"}, {"frequency_cm-1": 1138, "symmetry": "Au", "relative_intensity": 40, "raman_active": false, "kinetic_energy": "O 65%, P 35%", "motion": "stretches P–O antisymmetrically"}, {"frequency_cm-1": 1168, "symmetry": "Ag", "relative_intensity": null, "raman_active": true, "kinetic_energy": "O 66%, P 34%", "motion": "stretches P–O antisymmetrically"}, {"frequency_cm-1": 1214, "symmetry": "Ag", "relative_intensity": null, "raman_active": true, "kinetic_energy": "O 63%, P 37%", "motion": "stretches P–O antisymmetrically"}]}, "structure": {"cell": {"a": 4.785, "b": 7.136, "c": 7.758, "alpha": 91.18, "beta": 91.66, "gamma": 107.78}, "sites": [["Sr", "1a", 0, 0, 0], ["Rh", "1b", 0, 0, 0.5], ["Rh", "1e", 0.5, 0.5, 0], ["P", "2i", 0.0507, 0.6309, 0.7617], ["P", "2i", 0.3784, 0.7593, 0.3073], ["O", "2i", 0.0892, 0.3522, 0.0646], ["O", "2i", 0.1043, 0.8272, 0.677], ["O", "2i", 0.1759, 0.8901, 0.2968], ["O", "2i", 0.1789, 0.5404, 0.3488], ["O", "2i", 0.3377, 0.5852, 0.7839], ["O", "2i", 0.3969, 0.1974, 0.5471], ["O", "2i", 0.4986, 0.758, 0.124]], "relaxed_in": "r²SCAN", "starting_structure": "a guess, made by putting other elements into another crystal's structure, and relaxing or resizing it with learned potentials"}, "ground_state": {"method": "r²SCAN", "program": "dft", "energy_above_hull_meV_per_atom": 0, "magnetic_order": "none"}, "notes_on_the_results": {"notes": ["The Born charges, as means over directions and each element's atoms, are 2.61 for Sr, 2.88 for Rh, 4.16 for P and −1.79 for O. A line's dipole needn't follow from the mean Born charges, since their principal values run from 2.04 to 3.13 for Sr, from 2.01 to 3.21 for Rh, from 2.91 to 4.94 for P and from −3.72 to −0.74 for O."]}, "run_times": {"this_property": ["r²SCAN DFPT Γ-point phonons, permittivity and Born charges with their ground state (21 atoms, 60 k-points, further k-points of its own for the field's response): 2.7 min on 16 vCPUs (Intel Xeon)."]}}